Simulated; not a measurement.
{"series": "Wet etching by HF with HCl, with 3 further water molecules: Si–NH₂, with NH₂ or OH on the centre", "what_changes": "the number of OH groups on the centre", "about": "These values are gathered from the members' own records, and the series may have further members that aren't given here. A pair of members is compared in the methods that have both. The methods disagree on it if two put it in opposite orders, each by more than any stated margin, and it's otherwise too close to tell if one is within that margin. Signs are counted likewise. A percentage is null where the mean size is within the margin. Agreement between methods doesn't show that they're right.", "quantities": [{"quantity": "the free-energy barrier at 25 °C, in kJ/mol, as the largest rise from the separate reactants, their complex or an intermediate", "methods_and_checks": ["Each cluster is a free molecule, whose name gives the bond that breaks after a dash, or as atoms 1 and 2 of its SMILES, and one step's rate isn't a film's etch rate. The functionals' values are def2-TZVPD single points by PySCF 2.15.1, in SMD water unless another continuum is named, on B3LYP-D4's structures, which a learned potential proposed, and with B3LYP-D4's vibrations. Any CCSD(T) is Psi4 1.11's DLPNO, with MP2's correction to the basis limit and ωB97M-V's solvation. The separate reactants are the cluster alone, and the etchant with its waters, each at 1 mol/L but for water, which is pure. Every method's barrier is along the path whose top is the lowest found by ωB97M-V, though it may start from a minimum beside that path, and every method's highest free energy is on that same path, which needn't be the lowest by the other methods. These calculations missed their check against measurements. ωB97M-V's barriers are 13 kJ/mol (17%) off on average for molecules in water, and order 49 of 53 clearly different pairs rightly, but its differences are about as far off as the measured ones are large. Against films' etch rates it's 27 kJ/mol (30%) off for Si, Ge and their compounds, and 44 (54%) too low for metals' oxides. It orders only 24 of 35 clear pairs of films rightly, and wrongly makes nitride faster than silica in dilute HF, and Ge slower than Si in H₂O₂.", "The etchant's parts start together, and the cost of bringing them together from a dilute bath is left out."], "members": [{"member": "Si(NH₂)₃–NH₂", "note": "Associative. Its zero leaves out the coming together of Cl⁻, H₃O⁺ and HF from a dilute bath, whose free energy is +45 kJ/mol by ωB97M-V at 1 mol/L, from three waters round each.", "ωB97M-V": 41.3, "PBE0-D3(BJ)": 41.2, "r²SCAN-D4": 43.9, "LC-ωPBE-D3(BJ)": 44.8, "CCSD(T)": 43.2, "ωB97M-V in C-PCM": 39.8}, {"member": "Si(NH₂)₂(OH)–NH₂", "note": "Associative. Its zero leaves out the coming together of Cl⁻, H₃O⁺ and HF from a dilute bath, whose free energy is +45 kJ/mol by ωB97M-V at 1 mol/L, from three waters round each.", "ωB97M-V": 36.2, "PBE0-D3(BJ)": 39.3, "r²SCAN-D4": 35.1, "LC-ωPBE-D3(BJ)": 45.7, "CCSD(T)": 39.0, "ωB97M-V in C-PCM": 25.8}, {"member": "Si(NH₂)(OH)₂–NH₂", "note": "Associative. Its zero leaves out the coming together of Cl⁻, H₃O⁺ and HF from a dilute bath, whose free energy is +45 kJ/mol by ωB97M-V at 1 mol/L, from three waters round each.", "ωB97M-V": 40.9, "PBE0-D3(BJ)": 41.0, "r²SCAN-D4": 39.8, "LC-ωPBE-D3(BJ)": 45.3, "CCSD(T)": 42.7, "ωB97M-V in C-PCM": 41.3}, {"member": "Si(OH)₃–NH₂", "note": "Associative. Its zero leaves out the coming together of Cl⁻, H₃O⁺ and HF from a dilute bath, whose free energy is +45 kJ/mol by ωB97M-V at 1 mol/L, from three waters round each.", "ωB97M-V": 18.6, "PBE0-D3(BJ)": 20.1, "r²SCAN-D4": 17.7, "LC-ωPBE-D3(BJ)": 24.7, "CCSD(T)": 20.3, "ωB97M-V in C-PCM": 19.8}], "agreement": {"margin": 4.0, "all methods": {"on_each_member's_sign": {"agree": 4, "disagree": 0}, "on_each_pair's_order": {"agree": 3, "disagree": 0, "too_close_to_tell": 3}}, "PBE0-D3(BJ) against ωB97M-V": {"on_each_member's_sign": {"agree": 4, "disagree": 0}, "on_each_pair's_order": {"agree": 3, "disagree": 0, "too_close_to_tell": 3}, "mean_difference": 1.15, "mean_absolute_difference_as_percent_of_the_mean_size": 3.5, "mean_absolute_difference_in_changes_between_members_as_percent_of_their_mean_size": 15.1}, "r²SCAN-D4 against ωB97M-V": {"on_each_member's_sign": {"agree": 4, "disagree": 0}, "on_each_pair's_order": {"agree": 5, "disagree": 0, "too_close_to_tell": 1}, "mean_difference": -0.125, "mean_absolute_difference_as_percent_of_the_mean_size": 4.2, "mean_absolute_difference_in_changes_between_members_as_percent_of_their_mean_size": 15.5}, "LC-ωPBE-D3(BJ) against ωB97M-V": {"on_each_member's_sign": {"agree": 4, "disagree": 0}, "on_each_pair's_order": {"agree": 3, "disagree": 0, "too_close_to_tell": 3}, "mean_difference": 5.87, "mean_absolute_difference_as_percent_of_the_mean_size": 17.2, "mean_absolute_difference_in_changes_between_members_as_percent_of_their_mean_size": 27.1}, "CCSD(T) against ωB97M-V": {"on_each_member's_sign": {"agree": 4, "disagree": 0}, "on_each_pair's_order": {"agree": 4, "disagree": 0, "too_close_to_tell": 2}, "mean_difference": 2.05, "mean_absolute_difference_as_percent_of_the_mean_size": 6.0, "mean_absolute_difference_in_changes_between_members_as_percent_of_their_mean_size": 4.7}, "ωB97M-V in C-PCM against ωB97M-V": {"on_each_member's_sign": {"agree": 4, "disagree": 0}, "on_each_pair's_order": {"agree": 5, "disagree": 0, "too_close_to_tell": 1}, "mean_difference": -2.58, "mean_absolute_difference_as_percent_of_the_mean_size": 9.9, "mean_absolute_difference_in_changes_between_members_as_percent_of_their_mean_size": 50.4}}}, {"quantity": "the path's highest free energy above the separate reactants at 25 °C, in kJ/mol", "methods_and_checks": ["Each cluster is a free molecule, whose name gives the bond that breaks after a dash, or as atoms 1 and 2 of its SMILES, and one step's rate isn't a film's etch rate. The functionals' values are def2-TZVPD single points by PySCF 2.15.1, in SMD water unless another continuum is named, on B3LYP-D4's structures, which a learned potential proposed, and with B3LYP-D4's vibrations. Any CCSD(T) is Psi4 1.11's DLPNO, with MP2's correction to the basis limit and ωB97M-V's solvation. The separate reactants are the cluster alone, and the etchant with its waters, each at 1 mol/L but for water, which is pure. Every method's barrier is along the path whose top is the lowest found by ωB97M-V, though it may start from a minimum beside that path, and every method's highest free energy is on that same path, which needn't be the lowest by the other methods. These calculations missed their check against measurements. ωB97M-V's barriers are 13 kJ/mol (17%) off on average for molecules in water, and order 49 of 53 clearly different pairs rightly, but its differences are about as far off as the measured ones are large. Against films' etch rates it's 27 kJ/mol (30%) off for Si, Ge and their compounds, and 44 (54%) too low for metals' oxides. It orders only 24 of 35 clear pairs of films rightly, and wrongly makes nitride faster than silica in dilute HF, and Ge slower than Si in H₂O₂.", "The etchant's parts start together, and the cost of bringing them together from a dilute bath is left out."], "members": [{"member": "Si(NH₂)₃–NH₂", "ωB97M-V": -28.8, "PBE0-D3(BJ)": -23.7, "r²SCAN-D4": -26.6, "LC-ωPBE-D3(BJ)": -27.6, "CCSD(T)": -27.8, "ωB97M-V in C-PCM": -27.5}, {"member": "Si(NH₂)₂(OH)–NH₂", "ωB97M-V": -27.5, "PBE0-D3(BJ)": -27.7, "r²SCAN-D4": -27.6, "LC-ωPBE-D3(BJ)": -29.1, "CCSD(T)": -27.7, "ωB97M-V in C-PCM": -34.5}, {"member": "Si(NH₂)(OH)₂–NH₂", "ωB97M-V": -18.0, "PBE0-D3(BJ)": -15.0, "r²SCAN-D4": -19.0, "LC-ωPBE-D3(BJ)": -14.0, "CCSD(T)": -16.1, "ωB97M-V in C-PCM": -19.9}, {"member": "Si(OH)₃–NH₂", "ωB97M-V": -15.6, "PBE0-D3(BJ)": -11.3, "r²SCAN-D4": -18.3, "LC-ωPBE-D3(BJ)": -10.1, "CCSD(T)": -13.2, "ωB97M-V in C-PCM": -21.0}], "agreement": {"margin": 4.0, "all methods": {"on_each_member's_sign": {"agree": 4, "disagree": 0}, "on_each_pair's_order": {"agree": 4, "disagree": 0, "too_close_to_tell": 2}}, "PBE0-D3(BJ) against ωB97M-V": {"on_each_member's_sign": {"agree": 4, "disagree": 0}, "on_each_pair's_order": {"agree": 4, "disagree": 0, "too_close_to_tell": 2}, "mean_difference": 3.05, "mean_absolute_difference_as_percent_of_the_mean_size": 14.0, "mean_absolute_difference_in_changes_between_members_as_percent_of_their_mean_size": 35.0}, "r²SCAN-D4 against ωB97M-V": {"on_each_member's_sign": {"agree": 4, "disagree": 0}, "on_each_pair's_order": {"agree": 4, "disagree": 0, "too_close_to_tell": 2}, "mean_difference": -0.4, "mean_absolute_difference_as_percent_of_the_mean_size": 6.7, "mean_absolute_difference_in_changes_between_members_as_percent_of_their_mean_size": 31.8}, "LC-ωPBE-D3(BJ) against ωB97M-V": {"on_each_member's_sign": {"agree": 4, "disagree": 0}, "on_each_pair's_order": {"agree": 4, "disagree": 0, "too_close_to_tell": 2}, "mean_difference": 2.27, "mean_absolute_difference_as_percent_of_the_mean_size": 13.7, "mean_absolute_difference_in_changes_between_members_as_percent_of_their_mean_size": 49.1}, "CCSD(T) against ωB97M-V": {"on_each_member's_sign": {"agree": 4, "disagree": 0}, "on_each_pair's_order": {"agree": 4, "disagree": 0, "too_close_to_tell": 2}, "mean_difference": 1.27, "mean_absolute_difference_as_percent_of_the_mean_size": 6.1, "mean_absolute_difference_in_changes_between_members_as_percent_of_their_mean_size": 17.7}, "ωB97M-V in C-PCM against ωB97M-V": {"on_each_member's_sign": {"agree": 4, "disagree": 0}, "on_each_pair's_order": {"agree": 4, "disagree": 0, "too_close_to_tell": 2}, "mean_difference": -3.25, "mean_absolute_difference_as_percent_of_the_mean_size": 17.4, "mean_absolute_difference_in_changes_between_members_as_percent_of_their_mean_size": 57.8}}}]}